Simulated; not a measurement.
{"series": "Adsorption of ethyl compounds, EtX, on Ru(0001), with a full layer of H in fcc hollows, beyond DFT", "what_changes": "the head group X", "about": "These values are gathered from the members' own records, and the series may have further members that aren't given here. A pair of members is compared in the methods that have both. The methods disagree on it if two put it in opposite orders, each by more than any stated margin, and it's otherwise too close to tell if one is within that margin. Signs are counted likewise. A percentage is null where the mean size is within the margin. Agreement between methods doesn't show that they're right.", "quantities": [{"quantity": "adsorption energy, in eV", "methods_and_checks": ["Plane-wave PAW DFT, with one adsorbate in a periodic slab's cell. A learned potential proposed the poses, r²SCAN+rVV10 relaxed the best, and the other functionals took its lowest structure, which they relaxed again on metals and left as it was elsewhere, so another form may be lower in them. Each value is for the lowest structure found in which the adsorbate stays whole, counted from the clean slab and the free adsorbate, and is negative for binding. A member that reacted in every start, or in effect in its lowest structure, is missing. Reactions weren't searched for and no barrier was calculated, so a member with no remark on a lower product may be only metastable too. Members can also differ in their cell, as each one's coverage shows, and unlike surfaces in their slab's thickness and in how fully they're ended. The methods beyond DFT are single points on r²SCAN+rVV10's structures. The RPA takes the whole slab and PBEsol's orbitals, and rSE adds renormalised single excitations. A CCSD(T)-corrected value is RPA+rSE's on the slab, or failing that r²SCAN+rVV10's, plus CCSD(T)'s difference from it on a capped cluster."], "members": [{"member": "EtOH", "note": "1.0 per nm²; no bond to the surface; in r²SCAN+rVV10 its class is unchecked against measurements; in RPA its class is unchecked against measurements", "RPA": -0.2, "r²SCAN+rVV10": -0.39, "rev-vdW-DF2": -0.32, "vdW-DF2": -0.3}, {"member": "EtSH", "note": "1.0 per nm²; S partly bonded to the surface's Ru at 3.18 Å; in r²SCAN+rVV10 its class is unchecked against measurements; in RPA its class is unchecked against measurements", "RPA": -0.24, "r²SCAN+rVV10": -0.45, "rev-vdW-DF2": -0.4, "vdW-DF2": -0.34}], "agreement": {"margin": 0.05, "all methods": {"on_each_member's_sign": {"agree": 2, "disagree": 0}, "on_each_pair's_order": {"agree": 0, "disagree": 0, "too_close_to_tell": 1}}, "r²SCAN+rVV10 against RPA": {"on_each_member's_sign": {"agree": 2, "disagree": 0}, "on_each_pair's_order": {"agree": 0, "disagree": 0, "too_close_to_tell": 1}, "mean_difference": -0.2, "mean_absolute_difference_as_percent_of_the_mean_size": 90.9, "mean_absolute_difference_in_changes_between_members_as_percent_of_their_mean_size": null}, "rev-vdW-DF2 against RPA": {"on_each_member's_sign": {"agree": 2, "disagree": 0}, "on_each_pair's_order": {"agree": 0, "disagree": 0, "too_close_to_tell": 1}, "mean_difference": -0.14, "mean_absolute_difference_as_percent_of_the_mean_size": 63.6, "mean_absolute_difference_in_changes_between_members_as_percent_of_their_mean_size": null}, "vdW-DF2 against RPA": {"on_each_member's_sign": {"agree": 2, "disagree": 0}, "on_each_pair's_order": {"agree": 0, "disagree": 0, "too_close_to_tell": 1}, "mean_difference": -0.1, "mean_absolute_difference_as_percent_of_the_mean_size": 45.5, "mean_absolute_difference_in_changes_between_members_as_percent_of_their_mean_size": null}}}]}